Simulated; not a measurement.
{"series": "Mo clusters on monolayer h-BN", "what_changes": "the number of atoms", "about": "These values are gathered from the members' own records, and the series may have further members that aren't given here. A pair of members is compared in the methods that have both. The methods disagree on it if two put it in opposite orders, each by more than any stated margin, and it's otherwise too close to tell if one is within that margin. Signs are counted likewise. A percentage is null where the mean size is within the margin. Agreement between methods doesn't show that they're right.", "quantities": [{"quantity": "heaped less flat, for the whole cluster (positive if flat is lower), in eV", "methods_and_checks": ["Slab DFT in our DFT code, on the lowest flat and heaped clusters that a search with learned potentials and DFT found. Each semilocal method relaxed those, and any hybrid's or VASP's values are single points. A positive binding is a gain. One that breaks or much stretches a bond of the slab counts as reacted, and is used only where no other was found, or where most clusters react. A cluster is heaped if an atom sits on top of others, or stands over 1.2 Å above one and clearly further from the slab, so an upright one counts. Any other is called flat, and can be tilted, puckered or even three-dimensional. Either may be a saddle. This method missed our own marks against measurements. In r²SCAN+rVV10, dimers' binding on metals had a median error of 47% (0.09 eV; always guessing the measured median gives 34%), too strong in 6 of 14, with the right sign in 10 of 11 changes over 0.1 eV. Lone atoms' binding, nearly all on metals, had a median error of 26% (0.53 eV; always guessing the measured median gives 15%), too strong in 21 of 26, with the right sign in 48 of 62 changes over 0.1 eV. Whether the flat cluster of six is the lower gave the observed wetting in 50 of 59 pairs, and wrongly said 'wets' in 9 and 'does not wet' in 0, while guessing that metals alone are wetted gets 50. No nitride, silica or passivated face was among these. The search can miss a form's lowest cluster, and the slab, its mesh or a sheet's cell can be too small. A search of twice the effort from another seed, on 25 random pairs whose surface mostly stays intact, ended over 0.1 eV lower for 8 of 129 structures and as much higher for 1 (by at most 1.2 eV, or 11% of that one's binding against free atoms). It found 6 forms that the first hadn't, and missed 3. With a denser mesh (and a metal one layer thicker) or a wider sheet, the binding per atom of 12 clusters of four against free atoms moved by at most 0.09 eV (2%). Heaped less flat moved by at most 0.11 eV (10% of its mean size), but for one case whose new search missed the lowest heap, by 2.0 eV."], "members": [{"member": "2 atoms", "note": "Its flat form's atoms differ in height by 1.0 Å, so that form isn't a level layer.", "r²SCAN+rVV10": 0.15, "HSE06+D3(BJ)": 0.19}, {"member": "3 atoms", "r²SCAN+rVV10": 0.52, "PBEsol": 0.52, "rev-vdW-DF2": 0.34}, {"member": "4 atoms", "note": "Its flat form's atoms differ in height by 1.1 Å, so that form isn't a level layer.", "r²SCAN+rVV10": -0.43, "PBEsol": -0.54, "rev-vdW-DF2": -0.46, "HSE06+D3(BJ)": -0.57}, {"member": "5 atoms", "r²SCAN+rVV10": -1.15, "PBEsol": -1.3, "rev-vdW-DF2": -1.41}, {"member": "6 atoms", "note": "Its own record lists doubts.", "r²SCAN+rVV10": -2.6, "PBEsol": -2.92, "rev-vdW-DF2": -2.89, "HSE06+D3(BJ)": -2.13}], "agreement": {"margin": 0.05, "all methods": {"on_each_member's_sign": {"agree": 5, "disagree": 0}, "on_each_pair's_order": {"agree": 8, "disagree": 0}}, "PBEsol against r²SCAN+rVV10": {"on_each_member's_sign": {"agree": 4, "disagree": 0}, "on_each_pair's_order": {"agree": 6, "disagree": 0}, "mean_difference": -0.145, "mean_absolute_difference_as_percent_of_the_mean_size": 12.3, "mean_absolute_difference_in_changes_between_members_as_percent_of_their_mean_size": 9.9}, "rev-vdW-DF2 against r²SCAN+rVV10": {"on_each_member's_sign": {"agree": 4, "disagree": 0}, "on_each_pair's_order": {"agree": 6, "disagree": 0}, "mean_difference": -0.19, "mean_absolute_difference_as_percent_of_the_mean_size": 16.2, "mean_absolute_difference_in_changes_between_members_as_percent_of_their_mean_size": 8.5}, "HSE06+D3(BJ) against r²SCAN+rVV10": {"on_each_member's_sign": {"agree": 3, "disagree": 0}, "on_each_pair's_order": {"agree": 3, "disagree": 0}, "mean_difference": 0.123, "mean_absolute_difference_as_percent_of_the_mean_size": 20.4, "mean_absolute_difference_in_changes_between_members_as_percent_of_their_mean_size": 22.2}}}, {"quantity": "binding of the last atom, against a lone adatom, in eV", "methods_and_checks": ["Slab DFT in our DFT code, on the lowest flat and heaped clusters that a search with learned potentials and DFT found. Each semilocal method relaxed those, and any hybrid's or VASP's values are single points. A positive binding is a gain. One that breaks or much stretches a bond of the slab counts as reacted, and is used only where no other was found, or where most clusters react. A cluster is heaped if an atom sits on top of others, or stands over 1.2 Å above one and clearly further from the slab, so an upright one counts. Any other is called flat, and can be tilted, puckered or even three-dimensional. Either may be a saddle. This method missed our own marks against measurements. In r²SCAN+rVV10, dimers' binding on metals had a median error of 47% (0.09 eV; always guessing the measured median gives 34%), too strong in 6 of 14, with the right sign in 10 of 11 changes over 0.1 eV. Lone atoms' binding, nearly all on metals, had a median error of 26% (0.53 eV; always guessing the measured median gives 15%), too strong in 21 of 26, with the right sign in 48 of 62 changes over 0.1 eV. Whether the flat cluster of six is the lower gave the observed wetting in 50 of 59 pairs, and wrongly said 'wets' in 9 and 'does not wet' in 0, while guessing that metals alone are wetted gets 50. No nitride, silica or passivated face was among these. The search can miss a form's lowest cluster, and the slab, its mesh or a sheet's cell can be too small. A search of twice the effort from another seed, on 25 random pairs whose surface mostly stays intact, ended over 0.1 eV lower for 8 of 129 structures and as much higher for 1 (by at most 1.2 eV, or 11% of that one's binding against free atoms). It found 6 forms that the first hadn't, and missed 3. With a denser mesh (and a metal one layer thicker) or a wider sheet, the binding per atom of 12 clusters of four against free atoms moved by at most 0.09 eV (2%). Heaped less flat moved by at most 0.11 eV (10% of its mean size), but for one case whose new search missed the lowest heap, by 2.0 eV."], "members": [{"member": "2 atoms", "note": "Its flat form's atoms differ in height by 1.0 Å, so that form isn't a level layer.", "r²SCAN+rVV10": 2.59, "PBEsol": 4.66, "rev-vdW-DF2": 4.39, "HSE06+D3(BJ)": 2.31}, {"member": "3 atoms", "r²SCAN+rVV10": 2.44, "PBEsol": 3.99, "rev-vdW-DF2": 3.28}, {"member": "4 atoms", "note": "Its flat form's atoms differ in height by 1.1 Å, so that form isn't a level layer.", "r²SCAN+rVV10": 3.23, "PBEsol": 4.74, "rev-vdW-DF2": 4.35}, {"member": "5 atoms", "r²SCAN+rVV10": 3.3, "PBEsol": 4.85, "rev-vdW-DF2": 4.48}, {"member": "6 atoms", "note": "Its own record lists doubts.", "r²SCAN+rVV10": 4.35, "PBEsol": 5.72, "rev-vdW-DF2": 5.23}], "agreement": {"margin": 0.05, "all methods": {"on_each_member's_sign": {"agree": 5, "disagree": 0}, "on_each_pair's_order": {"agree": 9, "disagree": 0, "too_close_to_tell": 1}}, "PBEsol against r²SCAN+rVV10": {"on_each_member's_sign": {"agree": 5, "disagree": 0}, "on_each_pair's_order": {"agree": 10, "disagree": 0}, "mean_difference": 1.61, "mean_absolute_difference_as_percent_of_the_mean_size": 50.6, "mean_absolute_difference_in_changes_between_members_as_percent_of_their_mean_size": 31.8}, "rev-vdW-DF2 against r²SCAN+rVV10": {"on_each_member's_sign": {"agree": 5, "disagree": 0}, "on_each_pair's_order": {"agree": 9, "disagree": 0, "too_close_to_tell": 1}, "mean_difference": 1.16, "mean_absolute_difference_as_percent_of_the_mean_size": 36.6, "mean_absolute_difference_in_changes_between_members_as_percent_of_their_mean_size": 49.0}}}, {"quantity": "energy per atom over the bulk metal, in eV", "methods_and_checks": ["Slab DFT in our DFT code, on the lowest flat and heaped clusters that a search with learned potentials and DFT found. Each semilocal method relaxed those, and any hybrid's or VASP's values are single points. A positive binding is a gain. One that breaks or much stretches a bond of the slab counts as reacted, and is used only where no other was found, or where most clusters react. A cluster is heaped if an atom sits on top of others, or stands over 1.2 Å above one and clearly further from the slab, so an upright one counts. Any other is called flat, and can be tilted, puckered or even three-dimensional. Either may be a saddle. This method missed our own marks against measurements. In r²SCAN+rVV10, dimers' binding on metals had a median error of 47% (0.09 eV; always guessing the measured median gives 34%), too strong in 6 of 14, with the right sign in 10 of 11 changes over 0.1 eV. Lone atoms' binding, nearly all on metals, had a median error of 26% (0.53 eV; always guessing the measured median gives 15%), too strong in 21 of 26, with the right sign in 48 of 62 changes over 0.1 eV. Whether the flat cluster of six is the lower gave the observed wetting in 50 of 59 pairs, and wrongly said 'wets' in 9 and 'does not wet' in 0, while guessing that metals alone are wetted gets 50. No nitride, silica or passivated face was among these. The search can miss a form's lowest cluster, and the slab, its mesh or a sheet's cell can be too small. A search of twice the effort from another seed, on 25 random pairs whose surface mostly stays intact, ended over 0.1 eV lower for 8 of 129 structures and as much higher for 1 (by at most 1.2 eV, or 11% of that one's binding against free atoms). It found 6 forms that the first hadn't, and missed 3. With a denser mesh (and a metal one layer thicker) or a wider sheet, the binding per atom of 12 clusters of four against free atoms moved by at most 0.09 eV (2%). Heaped less flat moved by at most 0.11 eV (10% of its mean size), but for one case whose new search missed the lowest heap, by 2.0 eV."], "members": [{"member": "2 atoms", "note": "Its flat form's atoms differ in height by 1.0 Å, so that form isn't a level layer.", "r²SCAN+rVV10": 4.45, "PBEsol": 4.64, "rev-vdW-DF2": 4.31}, {"member": "3 atoms", "r²SCAN+rVV10": 4.06, "PBEsol": 4.08, "rev-vdW-DF2": 3.94}, {"member": "4 atoms", "note": "Its flat form's atoms differ in height by 1.1 Å, so that form isn't a level layer.", "r²SCAN+rVV10": 3.67, "PBEsol": 3.62, "rev-vdW-DF2": 3.5}, {"member": "5 atoms", "r²SCAN+rVV10": 3.43, "PBEsol": 3.32, "rev-vdW-DF2": 3.2}, {"member": "6 atoms", "note": "Its own record lists doubts.", "r²SCAN+rVV10": 3.09, "PBEsol": 2.97, "rev-vdW-DF2": 2.88}], "agreement": {"margin": 0.04, "all methods": {"on_each_member's_sign": {"agree": 5, "disagree": 0}, "on_each_pair's_order": {"agree": 10, "disagree": 0}}, "PBEsol against r²SCAN+rVV10": {"on_each_member's_sign": {"agree": 5, "disagree": 0}, "on_each_pair's_order": {"agree": 10, "disagree": 0}, "mean_difference": -0.014, "mean_absolute_difference_as_percent_of_the_mean_size": 2.6, "mean_absolute_difference_in_changes_between_members_as_percent_of_their_mean_size": 22.4}, "rev-vdW-DF2 against r²SCAN+rVV10": {"on_each_member's_sign": {"agree": 5, "disagree": 0}, "on_each_pair's_order": {"agree": 10, "disagree": 0}, "mean_difference": -0.174, "mean_absolute_difference_as_percent_of_the_mean_size": 4.7, "mean_absolute_difference_in_changes_between_members_as_percent_of_their_mean_size": 8.7}}}]}